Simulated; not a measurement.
{"reaction": "RhH(PF3)3 + SiH2Cl2 → RhH(SiH2Cl)Cl(PF3)3", "what": "Oxidative addition in the gas: the metal inserts into the Si–Cl bond of SiH2Cl2.", "about": "One reaction of two uncharged molecules in the gas. The first is a precursor for atomic layer or chemical vapour deposition, a fragment of one or the product of its earlier exchanges, and the other a co-reactant, etchant, by-product or radical that it may meet. Such reactions run where doses overlap, and are only analogues of those on a surface. The reaction was listed by rule, so the same pair may react faster in another way, and its molecules may never have been made. Each is taken as a monomer, though some, such as BH3 and many of Al's, dimerise. Formulas show which atoms are joined, and no multiple bonds.", "method": {"program": "PySCF 2.15.1, in Gaussian basis sets with density fitting. Elements beyond Kr have scalar-relativistic core potentials, and lighter ones no relativity.", "search": "The learned potential OrbMol-v2 searched each molecule's shapes, conformers and spins. It sought the path from random guesses with the bonds half made, and by drawing the free molecules together, and followed each saddle down on both sides. Isomers of one complex are taken to interconvert freely.", "structures": "The lowest few forms of each molecule and the lowest path's saddles were relaxed in ωB97X-D3(BJ), in def2-TZVP with def2-SVP on C and H. So were that path's intermediates, and the reactants' complex and the deepest one where the potential binds them by over 34 kJ/mol, in one whole spin. That functional also gave the harmonic vibrations (by finite differences), the dipoles, the Mayer bond orders and the Hirshfeld charges, whose free atoms are spherical, spin-restricted Hartree–Fock ones.", "energies": "Single points on those structures in def2-TZVPD, with no counterpoise correction. ωB97M-V is the main method, and each molecule has the spin that is lowest in it. Open shells are unrestricted, and so is a singlet saddle, pair's complex or molecule with a partly filled d shell, where ωB97X-D3(BJ) finds that lower. Those states were tested for stability only in that functional, from which the others start. The d⁰ molecules of Cr, Ru and Os were tested too, unless a doubt says otherwise, but are taken as open shells only where all four functionals prefer that by 8 kJ/mol or more, since exact exchange favours it. Other singlet molecules are restricted and untested. r²SCAN has no exact exchange, and usually puts barriers too low. Spin–orbit coupling is left out, but for the levels of free O, OH and halogen atoms, which are from separate first-order PBE0 runs in our DFT code.", "thermal_terms": "Ideal gases at 1 bar, of rigid rotors with unscaled harmonic vibrations, each in one conformer. The entropy of modes under about 100 cm⁻¹ is damped by Grimme's formula. All the methods share these terms.", "rates": "Transition-state theory from the free reactants over each saddle, with Eckart's tunnelling. That is in series with their meeting, as hard spheres 5 Å across, and with the products' parting, by detailed balance with such a meeting (or for a single product, with its falling apart at kT/h). They're forward rates, in the limit of high pressure, with any complex in a steady state. An error of 10 kJ/mol changes one eightfold at 300 °C. The shared entropies' error can be tenfold too, and isn't in the spread."}, "known_errors": ["Against measurements on small molecules, ωB97M-V missed three of our five marks. Its reaction enthalpies are off by 7 kJ/mol on average (8%) in 27 cases with no transition metal, which passed, and by 20 (24%) in 14 with one, which missed. Its 16 rates of abstraction are off threefold on average, which passed. Its 12 other rates are off twentyfold, and their changes between like cases by 106%, which missed. The worst are its only two of transition metals: Ti(NMe2)4 with NH3 is ten million times too slow, for no known reason, and Fe(CO)4 with H2, which changes spin, 20,000 times too fast. Its 20 activation energies are off by 7 kJ/mol (42%), which missed. In that order CCSD(T), which lacks that Ti case, is off by 6%, 16%, elevenfold, eightfold and 21%. Four more cases have no calculated rate. Nearly all the rates are of silanes and germanes, and none is of Mo, W, Ru, Rh or Ir, nor of an exchange between centres, a silylation, an addition to an oxo or a transfer of O.", "In 47 random cases with a rate, most of them small, a separate search from other random starts gave one over ten times higher in 1 (2%), by 300,000 times, and over ten times lower in 2.", "DFT refines only the potential's lowest saddle for a stage, unless that fails. "], "molecules": {"RhH(PF3)3": {"spin": "singlet", "charges_e": ["Rh -0.06"], "dipole_D": 0.25, "symmetry_number": 2}, "SiH2Cl2": {"spin": "singlet", "reacting_bonds": ["Si–Cl 2.04 Å, order 1.18"], "charges_e": ["Si +0.35"], "dipole_D": 1.23, "symmetry_number": 2}, "RhH(SiH2Cl)Cl(PF3)3": {"spin": "singlet", "reacting_bonds": ["Rh–Si 2.33 Å, order 0.91", "Rh–Cl 2.43 Å, order 0.79"], "charges_e": ["Rh +0.06"], "dipole_D": 2.37, "symmetry_number": 1}}, "the_parted_bond_in_the_product": "Si–Cl 4.76 Å, order 0.07", "reaction_enthalpy_at_298_K_kJ_mol": {"ωB97M-V": -19.0, "PW6B95-D3(BJ)": -11.7, "PBE0-D3(BJ)": -23.0, "r²SCAN-D4": -32.5, "range": "20.8 kJ/mol, 97% of their mean size", "signs": "agree"}, "of_which_zero_point_kJ_mol": 7.4, "reaction_entropy_at_298_K_J_mol_K": -186.2, "ωB97M-V_reaction_free_energy_at_1_bar_kJ_mol": {"100 °C": 51.3, "200 °C": 70.8, "300 °C": 90.2, "400 °C": 109.6}, "paths": [{"whole_spin": "singlet", "tries": 128, "path": "The lowest found. A lower one may exist.", "stages": [{"saddle_between": "the reactants' complex and the product, by descents on the potential, whose saddle is like this one", "imaginary_mode_cm-1": "150i", "enthalpy_over_the_free_reactants_at_298_K_kJ_mol": {"ωB97M-V": 24.1, "PW6B95-D3(BJ)": 22.4, "PBE0-D3(BJ)": 19.9, "r²SCAN-D4": 14.5, "range": "9.6 kJ/mol, 47% of their mean size", "signs": "agree"}, "of_which_zero_point_kJ_mol": 6.0, "entropy_at_298_K_J_mol_K": -200.2, "parting": ["Si–Cl 2.18 Å, order 0.82"], "forming": ["Rh–Si 2.66 Å, order 0.42", "Rh–Cl 2.46 Å, order 0.50"], "charge_on_the_first_reactants_atoms_e": 0.1, "structure_Å": "Rh 0.00 0.00 0.00; F 1.75 2.72 0.59; P 1.03 1.53 1.29; F 2.21 1.05 2.20; F 0.22 2.34 2.33; F 1.30 0.17 -3.05; P 0.35 0.90 -2.04; F -0.91 1.01 -2.96; F 0.89 2.35 -2.23; F -2.87 -0.98 1.17; P -2.04 0.22 0.63; F -2.42 1.28 1.71; F -3.03 0.67 -0.48; H -0.81 -1.07 -0.85; Cl -0.37 -0.77 3.40; Si 0.32 -1.94 1.80; H -0.77 -2.76 1.25; H 1.25 -2.77 2.59; Cl 1.79 -1.67 0.21"}]}], "rates": {"°C": [100, 200, 300, 400], "log10_rate_constant_cm3_per_molecule_and_s": {"ωB97M-V": [-20.3, -19.5, -18.9, -18.5], "PW6B95-D3(BJ)": [-20.1, -19.3, -18.7, -18.3], "PBE0-D3(BJ)": [-19.7, -19.0, -18.5, -18.1], "r²SCAN-D4": [-19.0, -18.4, -18.0, -17.7], "range": [1.3, 1.1, 0.9, 0.8]}, "ωB97M-V_log10_chance_per_collision": [-10.7, -9.9, -9.4, -9.0], "ωB97M-V_limited_at_300_°C_by": "a saddle", "ωB97M-V_tunnelling_factor_at_the_highest_saddle": [1.0, 1.0, 1.0, 1.0]}, "doubts": ["A single product has to lose its energy in collisions, so at a reactor's low pressure the rate can be far lower, or the product may fall apart in another way.", "Some of these results are doubtful; see the notes after them."], "notes_on_the_results": {"doubts": ["The product's values are for its lowest isomer, whose new ligands are 177° apart. The path may end in a higher isomer that has them side by side, and no way between the two was sought."]}, "run_times": ["search over shapes, conformers and spins, with the learned potential OrbMol-v2, 3 runs (5 to 19 atoms): 13 to 102 s each on 4 vCPUs (AMD EPYC, Intel Xeon).", "ωB97X-D3(BJ) relaxations and vibrations, and single points in four functionals, in PySCF, 2 runs (14 to 19 atoms): 2,418 to 7,247 s each on 32 vCPUs (AMD EPYC).", "ωB97X-D3(BJ) relaxations and vibrations, and single points in four functionals, in PySCF (5 atoms): 66 s on 4 vCPUs (AMD EPYC).", "search for a reaction's path, with the learned potential OrbMol-v2, 2 runs (19 atoms): 368 to 610 s each on 16 vCPUs (AMD EPYC).", "ωB97X-D3(BJ) saddle search and vibrations, and single points in four functionals, in PySCF (19 atoms): 4,117 s on 32 vCPUs (AMD EPYC)."]}